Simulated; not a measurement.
{"reaction": "SiHCl3 + HCOOH → SiCl3OCHO + H2", "what": "Protolysis in the gas: the HCOO of HCOOH takes the place of H on Si, and that leaves with its H.", "about": "One reaction of two uncharged molecules in the gas. The first is a precursor for atomic layer or chemical vapour deposition, a fragment of one or the product of its earlier exchanges, and the other a co-reactant, etchant, by-product or radical that it may meet. Such reactions run where doses overlap, and are only analogues of those on a surface. The reaction was listed by rule, so the same pair may react faster in another way, and its molecules may never have been made. Each is taken as a monomer, though some, such as BH3 and many of Al's, dimerise. Formulas show which atoms are joined, and no multiple bonds.", "method": {"program": "PySCF 2.15.1, in Gaussian basis sets with density fitting. Elements beyond Kr have scalar-relativistic core potentials, and lighter ones no relativity.", "search": "The learned potential OrbMol-v2 searched each molecule's shapes, conformers and spins. It sought the path from random guesses with the bonds half made, and by drawing the free molecules together, and followed each saddle down on both sides. Isomers of one complex are taken to interconvert freely.", "structures": "The lowest few forms of each molecule and the lowest path's saddles were relaxed in ωB97X-D3(BJ), in def2-TZVP with def2-SVP on C and H. So were that path's intermediates, and the reactants' complex and the deepest one where the potential binds them by over 34 kJ/mol, in one whole spin. That functional also gave the harmonic vibrations (by finite differences), the dipoles, the Mayer bond orders and the Hirshfeld charges, whose free atoms are spherical, spin-restricted Hartree–Fock ones.", "energies": "Single points on those structures in def2-TZVPD, with no counterpoise correction. ωB97M-V is the main method, and each molecule has the spin that is lowest in it. Open shells are unrestricted, and so is a singlet saddle, pair's complex or molecule with a partly filled d shell, where ωB97X-D3(BJ) finds that lower. Those states were tested for stability only in that functional, from which the others start. The d⁰ molecules of Cr, Ru and Os were tested too, unless a doubt says otherwise, but are taken as open shells only where all four functionals prefer that by 8 kJ/mol or more, since exact exchange favours it. Other singlet molecules are restricted and untested. r²SCAN has no exact exchange, and usually puts barriers too low. Spin–orbit coupling is left out, but for the levels of free O, OH and halogen atoms, which are from separate first-order PBE0 runs in our DFT code.", "CCSD(T)": "On restricted Hartree–Fock orbitals with a frozen core, in def2-TZVPP, plus MP2's change on going to def2-QZVPP. It isn't extrapolated to a complete basis. Transition metals' outer s and p shells, and the d shells of Ga to Br and In to I, are correlated in these valence bases with no counterpoise correction, which overbinds their saddles and complexes (by up to 26 kJ/mol, or 39%, in a few tests in MP2).", "thermal_terms": "Ideal gases at 1 bar, of rigid rotors with unscaled harmonic vibrations, each in one conformer. The entropy of modes under about 100 cm⁻¹ is damped by Grimme's formula. All the methods share these terms.", "rates": "Transition-state theory from the free reactants over each saddle, with Eckart's tunnelling. That is in series with their meeting, as hard spheres 5 Å across, and with the products' parting, by detailed balance with such a meeting (or for a single product, with its falling apart at kT/h). They're forward rates, in the limit of high pressure, with any complex in a steady state. An error of 10 kJ/mol changes one eightfold at 300 °C. The shared entropies' error can be tenfold too, and isn't in the spread."}, "known_errors": ["Against measurements on small molecules, ωB97M-V missed three of our five marks. Its reaction enthalpies are off by 7 kJ/mol on average (8%) in 27 cases with no transition metal, which passed, and by 20 (24%) in 14 with one, which missed. Its 16 rates of abstraction are off threefold on average, which passed. Its 12 other rates are off twentyfold, and their changes between like cases by 106%, which missed. The worst are its only two of transition metals: Ti(NMe2)4 with NH3 is ten million times too slow, for no known reason, and Fe(CO)4 with H2, which changes spin, 20,000 times too fast. Its 20 activation energies are off by 7 kJ/mol (42%), which missed. In that order CCSD(T), which lacks that Ti case, is off by 6%, 16%, elevenfold, eightfold and 21%. Four more cases have no calculated rate. Nearly all the rates are of silanes and germanes, and none is of Mo, W, Ru, Rh or Ir, nor of an exchange between centres, a silylation, an addition to an oxo or a transfer of O.", "In 47 random cases with a rate, most of them small, a separate search from other random starts gave one over ten times higher in 1 (2%), by 300,000 times, and over ten times lower in 2.", "DFT refines only the potential's lowest saddle for a stage, unless that fails. "], "molecules": {"SiHCl3": {"spin": "singlet", "reacting_bonds": ["Si–H 1.47 Å, order 0.94"], "charges_e": ["Si +0.35"], "dipole_D": 0.83, "symmetry_number": 3}, "HCOOH": {"spin": "singlet", "reacting_bonds": ["H–O 0.97 Å, order 0.95"], "dipole_D": 1.52, "symmetry_number": 1}, "SiCl3OCHO": {"spin": "singlet", "reacting_bonds": ["Si–O 1.66 Å, order 1.09; summed over that group's 2 donor atoms, 1.15"], "charges_e": ["Si +0.41"], "dipole_D": 1.66, "symmetry_number": 1}, "H2": {"spin": "singlet", "reacting_bonds": ["H–H 0.76 Å, order 1.00"], "dipole_D": 0.0, "symmetry_number": 2}}, "reaction_enthalpy_at_298_K_kJ_mol": {"ωB97M-V": -74.5, "PW6B95-D3(BJ)": -71.5, "PBE0-D3(BJ)": -64.3, "r²SCAN-D4": -77.2, "CCSD(T)": -75.1, "range": "12.9 kJ/mol, 18% of their mean size", "signs": "agree"}, "of_which_zero_point_kJ_mol": -20.7, "reaction_entropy_at_298_K_J_mol_K": -43.8, "ωB97M-V_reaction_free_energy_at_1_bar_kJ_mol": {"100 °C": -57.8, "200 °C": -53.5, "300 °C": -49.4, "400 °C": -45.6}, "paths": [{"whole_spin": "singlet", "tries": 192, "path": "The lowest found. A lower one may exist.", "stages": [{"saddle_between": "the reactants' complex and the products' complex, by descents in DFT", "imaginary_mode_cm-1": "790i", "enthalpy_over_the_free_reactants_at_298_K_kJ_mol": {"ωB97M-V": 97.3, "PW6B95-D3(BJ)": 95.2, "PBE0-D3(BJ)": 85.3, "r²SCAN-D4": 78.3, "CCSD(T)": 104.2, "range": "25.9 kJ/mol, 28% of their mean size", "signs": "agree"}, "of_which_zero_point_kJ_mol": -4.0, "entropy_at_298_K_J_mol_K": -160.2, "parting": ["Si–H 1.63 Å, order 0.58", "H–O 1.16 Å, order 0.53"], "forming": ["Si–O 1.79 Å, order 0.80; summed over that group's 2 donor atoms, 0.83", "H–H 1.05 Å, order 0.37"], "other_bonds_between_the_two": ["Si–H 2.28 Å, order 0.13"], "charge_on_the_first_reactants_atoms_e": -0.19, "structure_Å": "Cl 0.00 0.00 0.00; Si -1.71 -1.06 -0.44; H -2.17 -0.60 1.05; Cl -3.50 -0.24 -1.05; Cl -1.09 -1.75 -2.31; O -1.78 -2.76 0.13; C -2.21 -3.17 1.26; H -2.20 -4.26 1.44; O -2.64 -2.42 2.17; H -2.46 -1.37 1.69"}]}], "rates": {"°C": [100, 200, 300, 400], "log10_rate_constant_cm3_per_molecule_and_s": {"ωB97M-V": [-28.3, -25.4, -23.5, -22.1], "PW6B95-D3(BJ)": [-28.0, -25.2, -23.3, -21.9], "PBE0-D3(BJ)": [-26.6, -24.1, -22.4, -21.1], "r²SCAN-D4": [-25.6, -23.3, -21.7, -20.6], "CCSD(T)": [-29.3, -26.1, -24.1, -22.6], "range": [3.7, 2.8, 2.4, 2.0]}, "ωB97M-V_log10_chance_per_collision": [-18.9, -16.0, -14.1, -12.8], "ωB97M-V_limited_at_300_°C_by": "a saddle", "ωB97M-V_tunnelling_factor_at_the_highest_saddle": [1.5, 1.3, 1.2, 1.1]}, "run_times": ["search over shapes, conformers and spins, with the learned potential OrbMol-v2, 4 runs (2 to 8 atoms): 12 to 27 s each on 4 vCPUs (AMD EPYC, Intel Xeon).", "ωB97X-D3(BJ) relaxations and vibrations, and single points in four functionals, in PySCF, 2 runs (5 to 8 atoms): 83 to 401 s each on 8 vCPUs (Intel Xeon).", "ωB97X-D3(BJ) relaxations and vibrations, and single points in four functionals, in PySCF, 2 runs (2 to 5 atoms): 8 to 63 s each on 4 vCPUs (AMD EPYC).", "search for a reaction's path, with the learned potential OrbMol-v2, 2 runs (10 atoms): 240 to 422 s each on 16 vCPUs (AMD EPYC).", "ωB97X-D3(BJ) saddle search and vibrations, and single points in four functionals, in PySCF (10 atoms): 1,406 s on 8 vCPUs (AMD EPYC).", "CCSD(T) in a triple-zeta basis, and MP2 in that and a quadruple-zeta one, in PySCF, 2 runs (8 to 10 atoms): 645 to 839 s each on 16 vCPUs (AMD EPYC).", "CCSD(T) in a triple-zeta basis, and MP2 in that and a quadruple-zeta one, in PySCF, 3 runs (2 to 5 atoms): 4 to 143 s each on 4 vCPUs (AMD EPYC)."]}